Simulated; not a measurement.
{"formula": "Sr3LaP3", "space_group": "P2_13", "property": "surface energy and band edges", "of": {"face": "(1 0 0)", "termination": "P, with 2 Sr at 0.55 Å beneath it as cut"}, "method": {"name": "r²SCAN+rVV10 on a slab", "program": "dft"}, "notes": ["The cut parts a slightly buckled plane of atoms, and a face that ends in the whole plane can have very different values.", "The cut breaks 14.2 Sr–P (3.02 to 3.36 Å) and 4.7 La–P (3.41 Å) bonds per nm², besides 2.4 Sr–La (3.62 Å) contacts, for the two new faces together.", "The slab is bare and stoichiometric. A learned potential (PET-OMat) chose its cut and starting positions, from which r²SCAN+rVV10 relaxed it.", "The remaining notes are on the crystal's structure and ground state.", "The gap in r²SCAN+rVV10 is typically 20 to 30% too narrow, by our tests."], "caution": "Some of these results are doubtful; see the notes after them.", "values": {"surface_energy_J_per_m2": null, "ionisation_energy_eV": null, "electron_affinity_eV": null}, "structure": {"cell": {"a": 9.18}, "sites": [["Sr", "4a", 0.0658, 0.0658, 0.0658], ["Sr", "4a", 0.5692, 0.5692, 0.5692], ["Sr", "4a", 0.8138, 0.8138, 0.8138], ["La", "4a", 0.3126, 0.3126, 0.3126], ["P", "12b", 0.0079, 0.2505, 0.3783]], "relaxed_in": "r²SCAN+rVV10", "starting_structure": "a guess, made by putting other elements into another crystal's structure, and relaxing or resizing it with learned potentials", "slab": {"atoms": 56, "thickness_A": 18.4, "surface_cell": {"a": 9.18, "b": 9.18, "gamma": 90.0}}}, "ground_state": {"method": "r²SCAN+rVV10", "program": "dft", "energy_above_hull_meV_per_atom": 7, "magnetic_order": "none"}, "notes_on_the_results": {"notes": ["More than 3.5 Å below the face, neighbouring atoms move 0.8 Å against each other as the slab relaxes, so it may no longer be a piece of this crystal. So its figures are unreliable, and none is given as a value.", "The remaining notes are on the crystal's structure and ground state.", "The crystal lies 7 meV per atom above another structure of this formula, one from our own calculations in space group R3c."], "on_the_method": {"known_error": "None applies, since it gives no value."}}, "run_times": {"this_property": ["The learned potential PET-OMat, first guess at the structure, which DFT may not use (28 atoms): 10 s on 4 vCPUs (AMD EPYC).", "The learned potential PET-OMat, screening and relaxations of candidate slabs, 6 runs: from 83 s (at most 128 atoms, 1 face) to 6.6 min (at most 128 atoms, 9 faces) on 16 vCPUs, summing to 17 min.", "r²SCAN+rVV10 relaxation in a fixed cell, 11 runs (cell with vacuum): from 38 s (56 atoms, 4 k-points, 6 steps) to 7.0 min (140 atoms, 6 k-points, 9 steps) on 16 vCPUs (AMD EPYC), summing to 22 min.", "r²SCAN+rVV10 single point, 21 runs: from 18 s (56 atoms, 4 k-points, cell with vacuum) to 4.4 min (140 atoms, 8 k-points, cell with vacuum) on 16 vCPUs (AMD EPYC), summing to 29 min.", "r²SCAN+rVV10 single point, 2 runs (28 atoms): 22 s (3×3×3 k-mesh) and 41 s (20 k-points) on 4 vCPUs (AMD EPYC).", "r²SCAN+rVV10 single point with band energies, 5 runs (cell with vacuum): from 2.4 min (84 atoms, 9 k-points, bands at 12 k-points) to 6.2 min (140 atoms, 8 k-points, bands at 9 k-points) on 16 vCPUs (AMD EPYC), summing to 22 min.", "r²SCAN+rVV10 single point with band energies (28 atoms, 3×3×3 k-mesh, bands at 1 k-point): 20 s on 4 vCPUs (AMD EPYC).", "HSE06 single point, 6 runs: from 29 s (28 atoms, 3×3×3 k-mesh) to 3.0 min (84 atoms, 2 k-points, cell with vacuum) on 16 vCPUs (AMD EPYC), summing to 13 min.", "Together these used 28 vCPU-hours.", "These runs were for 7 cuts of its faces together."]}}